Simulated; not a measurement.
{"formula": "Sr6Pd5O15", "space_group": "C2", "property": "effective masses", "method": {"name": "r²SCAN without spin–orbit coupling or phonons, as the bare bands' conductivity masses, averaged over each edge's carriers at 300 K", "program": "The DFT code and BoltzTraP2 26.3.1"}, "notes": ["A carrier's mass is the harmonic mean over directions.", "The distance to the next band is the least at one k-point, among the states within 0.1 eV of the edge.", "A density-of-states mass gives the effective density of states at 300 K, and can lie under the conductivity mass where a band isn't parabolic.", "Values are capped at 50 mₑ. A heavier mass is only rough, and the interpolation's noise can make it far too light.", "Coordinates of k are in the reciprocal axes of the conventional cell.", "The remaining notes are on the crystal's structure and ground state.", "In our tests on compounds of Rh, Ir, Pd, Pt or Au with oxygen or a halogen, the gap in r²SCAN was typically 30 to 50% narrower than HSE06's, which may itself be too wide."], "caution": "Some of these results are doubtful; see the notes after them.", "values": {"electron_mass_mₑ": 3.9, "electron_masses_by_direction_mₑ": {"at 8° from [10−1]": 2.2, "along b": 4.7, "at 14° from [101]": 9.0}, "electron_density_of_states_mass_mₑ": 5.4, "effective_density_of_conduction_states_at_300_K_per_cm3": 3.2e+20, "conduction_bottom_at": "near k = (0, 0, 0.2)", "distance_to_the_next_conduction_band_eV": 0.03, "hole_mass_mₑ": 48, "hole_masses_by_direction_mₑ": {"along a": 30, "along b": 41, "normal to the ab plane": "over 50"}, "hole_density_of_states_mass_mₑ": 18, "effective_density_of_valence_states_at_300_K_per_cm3": 1.9e+21, "valence_top_at": "Γ", "distance_to_the_next_valence_band_eV": 0.21}, "structure": {"cell": {"a": 10.645, "b": 9.627, "c": 7.097, "beta": 98.26}, "sites": [["Sr", "2a", 0, 0, 0], ["Sr", "2b", 0, 0.8209, 0.5], ["Sr", "4c", 0.1719, 0.3314, 0.8392], ["Sr", "4c", 0.1874, 0.4801, 0.3458], ["Pd", "2a", 0, 0.5992, 0], ["Pd", "4c", 0.0963, 0.1616, 0.403], ["Pd", "4c", 0.2065, 0.6687, 0.7898], ["O", "2b", 0, 0.3206, 0.5], ["O", "4c", 0.0328, 0.5903, 0.7254], ["O", "4c", 0.0791, 0.0869, 0.6609], ["O", "4c", 0.1119, 0.2435, 0.1483], ["O", "4c", 0.1395, 0.8477, 0.8505], ["O", "4c", 0.1875, 0.9988, 0.3027], ["O", "4c", 0.1918, 0.5991, 0.0462], ["O", "4c", 0.2275, 0.7345, 0.5205]], "relaxed_in": "r²SCAN", "starting_structure": "a guess, made by putting other elements into another crystal's structure, and relaxing or resizing it with learned potentials"}, "ground_state": {"method": "r²SCAN", "program": "dft", "energy_above_hull_meV_per_atom": 10, "magnetic_order": "none"}, "notes_on_the_results": {"notes": ["The valence band comes within 0.02 eV of its top at a point near k = (0, 0, 0.2) too.", "Holes, whose edge lies at Γ: 29.9 mₑ along a, 41.4 along b and 210 normal to the ab plane, with a harmonic mean of 48.0. Their band comes within 0.02 eV of that edge at a point near k = (0, 0, 0.2), where the gap counts as direct. Their density-of-states mass, with all bands and valleys, is 17.8 mₑ. At the edge's own wavevector, the next band lies 0.33 eV lower. Among the states within 0.1 eV of the edge, that vertical distance falls to about 0.21 eV.", "With spin–orbit coupling the valence top is at a point near k = (0.17, 0, −0.21), so the holes' masses may differ from these.", "The gap of these bands, 1.26 eV, is well under HSE06's with spin–orbit coupling, 2.51, so their edges may be other states than the real ones, or have other shapes."], "on_the_method": {"known_error": "We have no test on bands as narrow as its electrons' and holes', whose masses depend strongly on the functional, and whose real carriers often hop as small polarons."}}, "run_times": {"this_property": ["r²SCAN single point with band energies, 5 runs (26 atoms, 30 k-points): from 19 s (bands at 46 k-points) to 92 s (bands at 320 k-points) on 16 vCPUs (AMD EPYC), summing to 5.4 min.", "r²SCAN single point with band energies (26 atoms, 30 k-points, bands at 2 k-points): 32 s on 4 vCPUs (AMD EPYC).", "BoltzTraP2, band interpolation and Boltzmann transport (26 atoms, 8 bands, 558 irreducible k-points): 5 s on 4 vCPUs (AMD EPYC).", "Together these used 89 vCPU-minutes."]}}